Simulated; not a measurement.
{"material": "Pbcn MgTe₂O₅(001) on Pm-3m Sr₃BiN(110)", "family": "junctions of semiconductors and insulators", "design": {"substrate": "Sr3BiN", "film": "MgTe2O5", "fit": 1}, "method": "One abrupt interface between two stoichiometric slabs in vacuum, at 0 K, with the film strained to the substrate. Indices are on the axes of each space group's standard setting. Each crystal was relaxed beforehand in r²SCAN+rVV10 in VASP. The learned potential PET-MAD ranked its faces and endings, and with D3 chose the arrangement, and but for magnetic metals and some other magnets set the film's thinning and inner displacements and each slab's far face, which DFT holds as they are. r²SCAN+rVV10 in our DFT code (PAW, 480 eV, dipole correction) relaxed up to 6 Å on each side of the interface, and the same atoms of each slab alone, for up to three pairs of endings. The values are those of the pair with the highest work of separation less the cost of its two cuts, which is the potential's less what the bare slabs gain in DFT. Band edges are those of the unstrained bulk crystals in HSE06, plus any spin–orbit shift, lined up by the atoms' potentials in each slab's middle, and followed to the interface along any field there. The spin–orbit shifts of Sr₃BiN are HSE06's own, on that build. They're how far the whole zone's edges move, against the mean potential, when the coupling is turned on. The spin–orbit shifts of MgTe₂O₅ are from r²SCAN in VASP.", "check_against_measurements": {"summary": "The valence offsets were compared with published measurements on 103 pairs, whatever face was measured, and the conduction offsets on 40, many of them derived from measured gaps. They were 0.91 and 0.93 eV off (root mean square). Half of the valence offsets were within 0.38 eV, but 19 missed by over 1 eV, and the worst by 3.9 eV. Sorted afterwards, those with a face that is said to be made neutral by a partly filled plane, or with a warning of a field, did no better than predicting no change, and those with a gap of over 6 eV were about 1.2 eV off. The work and the dipole are unchecked. About a fifth of the library was added after this comparison: most of its magnets, ordered alloys and semimetals, every crystal of over 24 atoms, and those with Pr, Nd or a noble gas.", "properties": {"valence offset": {"bar": "missed, with a mean error in a change of 0.92 eV, against a bar of 0.35 and 1.76 for predicting no change", "least_change_taken_as_resolved": "0.95 eV"}, "conduction offset": {"bar": "missed, with a mean error in a change of 0.70 eV, against a bar of 0.35 and 1.42 for predicting no change", "least_change_taken_as_resolved": "0.95 eV"}}}, "warnings": ["Only those faces of MgTe₂O₅ that have small cells were tried, so it may have one of lower energy.", "Nothing tests how far the two crystals would react in time, or whether this interface could be grown. Other faces, endings or oxygen contents can give very different values."], "caution": "Some of these results are doubtful; see the notes after them.", "substrate": {"formula": "Sr3BiN", "space_group": "Pm-3m", "lattice_lengths_A": [5.209, 5.209, 5.209], "face": "(110)", "cells_in_the_ending": 1, "outer_planes_before_relaxing": "Sr, SrBiN at 1.8 Å (the cut goes through a plane of Sr₂, and leaves it partly filled, with Sr)", "on_the_relaxed_bare_face": "each element's outermost atom lies at a depth of 0.0 Å for Sr, 1.4 Å for N and 1.5 Å for Bi", "hse06_gap_eV": 0.58, "r2scan_rvv10_gap_without_spin_orbit_coupling_eV": 0.55, "spin_orbit_coupling_included": true, "bare_ionisation_energy_eV": 1.77, "bare_electron_affinity_eV": 1.19}, "film": {"formula": "MgTe2O5", "space_group": "Pbcn", "lattice_lengths_A": [7.217, 10.587, 5.939], "face": "(001)", "cells_in_the_ending": 1, "outer_planes_before_relaxing": "Te₂O₂, O₂ at 1.1 Å, Mg₂O₂ at 1.5 Å, O₂ at 1.8 Å (the cut goes through a plane of Te₄O₂, and leaves it partly filled, with Te₂O₂)", "on_the_relaxed_bare_face": "each element's outermost atom lies at a depth of 0.0 Å for Te, 0.4 Å for O and 1.6 Å for Mg", "note": "The lattice lengths are the unstrained crystal's, and the bare levels the strained film's.", "hse06_gap_eV": 3.27, "r2scan_rvv10_gap_without_spin_orbit_coupling_eV": 2.68, "spin_orbit_coupling_included": true, "bare_ionisation_energy_eV": 5.18, "bare_electron_affinity_eV": 1.91}, "fit": "1 cell of MgTe₂O₅(001) on 2 of Sr₃BiN(110), with [100] along [1-10], in 76.7 Å² and 172 atoms; the film is strained by +2.1% and −1.6% in the plane and −0.2% along its normal", "values": {"valence_offset_eV": -2.48, "conduction_offset_eV": 0.21, "work_of_separation_J_per_m2": 2.16, "shortest_distance_across_A": 1.92, "interface_dipole_eV": 0.93, "alignment": "straddling (type I), with the lower conduction edge in Sr₃BiN and the higher valence edge in Sr₃BiN"}, "standard_errors": {}, "definitions": {"valence_offset_eV": "The film's valence edge less the substrate's.", "conduction_offset_eV": "The film's conduction edge less the substrate's.", "work_of_separation_J_per_m2": "The energy to part the interface into two relaxed slabs, with the film still strained.", "shortest_distance_across_A": "The shortest distance between an atom of the substrate and one of the film.", "interface_dipole_eV": "How far joining raises the film's levels against the substrate's, from where a common vacuum level puts them."}, "search": ["the learned potential PET-MAD, with D3's dispersion, relaxed 32 placings, and has a work of separation of 2.10 J/m² for this one", "Sr₃BiN ends, before relaxing and in one cell of its face, in Sr, SrBiN at 1.8 Å (the cut goes through a plane of Sr₂, and leaves it partly filled, with Sr)", "MgTe₂O₅ ends, before relaxing and in one cell of its face, in Te₂O₂, O₂ at 1.1 Å, Mg₂O₂ at 1.5 Å, O₂ at 1.8 Å (the cut goes through a plane of Te₄O₂, and leaves it partly filled, with Te₂O₂)"], "other_endings": [], "bonding": "shortest distance across 1.92 Å (Te–N, the film's atom first); contacts within 1.17 times their covalent radii and 0.7 Å of both atoms' shortest: Te–N 2.6 per nm² at 1.92 Å, O–Sr 15.6 per nm² at 2.44–2.96 Å", "structure": {"cell_A": [[0.0, 7.367, 0.0], [-10.418, 0.0, 0.0], [0.0, 0.0, 56.0]], "symbols": "Sr Sr Bi N Sr Sr Sr Bi N Sr Sr Sr Bi N Sr Sr Sr Bi N Sr Sr Sr Bi N Sr Sr Sr Bi N Sr Sr Sr Bi N Sr Sr Sr Bi N Sr Sr Sr Bi N Sr Sr Sr Bi N Sr Sr Sr Bi N Sr Sr Sr Bi N Sr Te Te O O O O Mg Mg O O O O O O Te Te Te Te O O O O Mg Mg O O O O O O Te Te Te Te O O O O Mg Mg O O O O O O Te Te Te Te O O O O Mg Mg O O O O O O Te Te Te Te O O O O Mg Mg O O O O O O Te Te Te Te O O O O Mg Mg O O O O O O Te Te Te Te O O O O Mg Mg O O O O O O Te Te", "substrate_atoms": 60, "positions_from_the_learned_potential_A": [[-2.6, 2.09, 6.61], [-5.21, 7.15, 7.93], [-5.21, 3.57, 8.14], [-2.61, 0.22, 8.0], [-2.6, 5.4, 9.67], [-2.6, 1.71, 10.02], [-5.21, 3.68, 11.7], [-5.21, 0.0, 11.7], [-2.6, 3.68, 11.7], [-2.6, 1.84, 13.54], [-2.6, 5.53, 13.54], [-5.21, 0.0, 15.38], [-5.21, 3.68, 15.38], [-2.6, 0.0, 15.38], [-2.6, 5.53, 17.22], [-2.6, 1.84, 17.22], [-5.21, 3.68, 19.06], [-5.21, 0.0, 19.06], [-2.6, 3.68, 19.06], [-2.6, 1.84, 20.9], [-2.6, 5.53, 20.9], [-5.21, 7.36, 22.67], [-5.2, 3.7, 22.73], [-2.63, 7.36, 22.7], [-2.64, 5.61, 24.59], [-2.74, 1.8, 24.65], [-5.17, 4.05, 26.85], [-5.31, 0.04, 26.18], [-2.59, 3.66, 26.48], [-2.84, 0.16, 28.44], [-7.81, 2.09, 6.61], [-10.42, 7.15, 7.93], [-10.42, 3.57, 8.14], [-7.82, 0.22, 8.0], [-7.81, 5.4, 9.67], [-7.81, 1.71, 10.02], [0.0, 3.68, 11.7], [0.0, 0.0, 11.7], [-7.81, 3.68, 11.7], [-7.81, 1.84, 13.54], [-7.81, 5.53, 13.54], [0.0, 0.0, 15.38], [0.0, 3.68, 15.38], [-7.81, 0.0, 15.38], [-7.81, 5.53, 17.22], [-7.81, 1.84, 17.22], [0.0, 3.68, 19.06], [0.0, 0.0, 19.06], [-7.81, 3.68, 19.06], [-7.81, 1.84, 20.9], [-7.81, 5.53, 20.9], [-0.01, 0.03, 22.73], [-0.01, 3.68, 22.72], [-7.8, 7.35, 22.67], [-7.75, 5.57, 24.57], [-7.7, 1.73, 24.6], [-10.35, 3.67, 26.22], [-0.04, 7.36, 26.11], [-7.77, 3.61, 26.32], [-8.57, 6.36, 28.74], [-2.39, 6.59, 49.33], [-7.6, 0.63, 49.39], [-1.55, 0.83, 49.04], [-6.77, 6.4, 49.03], [-3.99, 6.81, 48.36], [-9.18, 0.46, 48.4], [-0.31, 1.82, 47.84], [-5.52, 5.41, 47.85], [-6.75, 1.86, 48.18], [-1.54, 5.42, 48.07], [-9.32, 3.24, 47.63], [-4.1, 4.01, 47.67], [-6.86, 4.36, 46.82], [-1.67, 2.84, 46.81], [-7.84, 2.78, 46.64], [-2.65, 4.42, 46.59], [-4.54, 0.8, 46.49], [-9.76, 6.39, 46.55], [-5.46, 6.56, 46.17], [-0.23, 0.64, 46.18], [-3.04, 0.37, 45.45], [-8.29, 6.75, 45.43], [-1.55, 1.75, 45.03], [-6.76, 5.42, 45.03], [-5.52, 1.75, 45.0], [-0.33, 5.38, 45.13], [-8.26, 3.98, 44.66], [-3.07, 3.17, 44.64], [-0.26, 2.85, 43.88], [-5.49, 4.36, 43.86], [-9.77, 4.44, 43.64], [-4.56, 2.76, 43.56], [-2.57, 6.43, 43.48], [-7.78, 0.76, 43.56], [-1.67, 0.67, 43.25], [-6.85, 6.52, 43.27], [-4.1, 6.94, 42.52], [-9.27, 0.45, 42.48], [-0.38, 1.79, 42.08], [-5.59, 5.47, 42.08], [-6.8, 1.75, 42.13], [-1.59, 5.45, 42.02], [-9.31, 3.25, 41.64], [-4.06, 4.14, 41.69], [-6.87, 4.35, 40.92], [-1.64, 2.84, 40.89], [-7.78, 2.75, 40.67], [-2.57, 4.44, 40.6], [-4.56, 0.76, 40.52], [-9.77, 6.44, 40.6], [-5.47, 6.53, 40.29], [-0.28, 0.67, 40.31], [-3.03, 0.26, 39.56], [-8.28, 6.75, 39.51], [-1.54, 1.72, 39.12], [-6.75, 5.41, 39.12], [-5.54, 1.76, 39.06], [-0.33, 5.45, 39.16], [-8.24, 3.95, 38.68], [-3.07, 3.06, 38.73], [-0.26, 2.85, 37.95], [-5.49, 4.36, 37.93], [-9.77, 4.44, 37.72], [-4.56, 2.76, 37.64], [-2.57, 6.43, 37.56], [-7.78, 0.76, 37.63], [-1.67, 0.67, 37.32], [-6.85, 6.52, 37.34], [-4.1, 6.94, 36.6], [-9.27, 0.45, 36.55], [-0.38, 1.79, 36.15], [-5.59, 5.47, 36.16], [-6.8, 1.75, 36.2], [-1.59, 5.45, 36.1], [-9.31, 3.25, 35.72], [-4.06, 4.14, 35.76], [-6.87, 4.35, 34.99], [-1.64, 2.84, 34.97], [-7.78, 2.75, 34.75], [-2.57, 4.44, 34.67], [-4.56, 0.76, 34.59], [-9.77, 6.44, 34.67], [-5.5, 6.53, 34.35], [-0.22, 0.7, 34.34], [-3.01, 0.2, 33.76], [-8.25, 6.77, 33.65], [-1.67, 1.69, 33.32], [-6.76, 5.44, 33.19], [-5.54, 1.53, 32.91], [-0.31, 5.55, 33.04], [-8.26, 4.05, 32.72], [-3.26, 3.0, 32.98], [-0.31, 3.04, 31.81], [-5.43, 4.35, 31.88], [-9.72, 4.6, 31.7], [-4.6, 2.67, 31.63], [-2.5, 6.44, 31.52], [-7.68, 0.95, 31.51], [-1.76, 0.81, 31.56], [-7.07, 6.56, 31.03], [-4.06, 6.88, 30.5], [-9.12, 0.88, 30.2], [-0.48, 1.7, 30.39], [-5.49, 5.45, 30.21], [-6.5, 1.98, 30.46], [-1.42, 6.12, 29.99], [-9.52, 3.95, 28.61], [-4.0, 4.31, 29.01], [-6.77, 4.61, 28.82], [-1.87, 2.23, 29.06], [-7.85, 3.09, 28.2], [-2.22, 3.99, 28.36]], "relaxed_positions_A": [[-2.6, 2.09, 6.61], [-5.21, 7.15, 7.93], [-5.21, 3.57, 8.14], [-2.61, 0.22, 8.0], [-2.6, 5.4, 9.67], [-2.6, 1.71, 10.02], [-5.21, 3.68, 11.7], [-5.21, 0.0, 11.7], [-2.6, 3.68, 11.7], [-2.6, 1.84, 13.54], [-2.6, 5.53, 13.54], [-5.21, 0.0, 15.38], [-5.21, 3.68, 15.38], [-2.6, 0.0, 15.38], [-2.6, 5.53, 17.22], [-2.6, 1.84, 17.22], [-5.21, 3.68, 19.06], [-5.21, 0.0, 19.06], [-2.6, 3.68, 19.06], [-2.6, 1.84, 20.9], [-2.6, 5.53, 20.9], [-5.25, 7.29, 22.71], [-5.25, 3.69, 22.76], [-2.65, 7.39, 22.73], [-2.56, 5.62, 24.58], [-2.8, 1.79, 24.59], [-5.31, 4.1, 26.49], [-5.33, 0.04, 26.18], [-2.73, 3.75, 26.39], [-3.74, 1.23, 28.79], [-7.81, 2.09, 6.61], [-10.42, 7.15, 7.93], [-10.42, 3.57, 8.14], [-7.82, 0.22, 8.0], [-7.81, 5.4, 9.67], [-7.81, 1.71, 10.02], [0.0, 3.68, 11.7], [0.0, 0.0, 11.7], [-7.81, 3.68, 11.7], [-7.81, 1.84, 13.54], [-7.81, 5.53, 13.54], [0.0, 0.0, 15.38], [0.0, 3.68, 15.38], [-7.81, 0.0, 15.38], [-7.81, 5.53, 17.22], [-7.81, 1.84, 17.22], [0.0, 3.68, 19.06], [0.0, 0.0, 19.06], [-7.81, 3.68, 19.06], [-7.81, 1.84, 20.9], [-7.81, 5.53, 20.9], [-0.04, 0.07, 22.71], [-0.04, 3.67, 22.76], [-7.86, 7.34, 22.74], [-8.01, 5.57, 24.6], [-7.77, 1.73, 24.58], [-10.51, 3.25, 26.51], [-0.13, 7.31, 26.2], [-7.94, 3.6, 26.39], [-8.98, 6.12, 28.83], [-2.01, 6.66, 49.25], [-7.22, 0.7, 49.3], [-1.17, 0.9, 48.95], [-6.39, 6.47, 48.94], [-3.6, 6.88, 48.28], [-8.8, 0.53, 48.31], [0.07, 1.89, 47.75], [-5.14, 5.48, 47.76], [-6.37, 1.93, 48.09], [-1.16, 5.49, 47.98], [-8.94, 3.31, 47.54], [-3.72, 4.08, 47.58], [-6.48, 4.43, 46.73], [-1.29, 2.91, 46.72], [-7.45, 2.85, 46.55], [-2.27, 4.49, 46.5], [-4.16, 0.87, 46.4], [-9.38, 6.46, 46.46], [-5.08, 6.63, 46.08], [0.16, 0.71, 46.1], [-2.66, 0.44, 45.36], [-7.91, 6.82, 45.34], [-1.17, 1.82, 44.95], [-6.38, 5.49, 44.95], [-5.14, 1.82, 44.91], [0.06, 5.45, 45.04], [-7.88, 4.05, 44.57], [-2.69, 3.24, 44.56], [0.12, 2.92, 43.79], [-5.11, 4.43, 43.77], [-9.39, 4.52, 43.55], [-4.18, 2.83, 43.47], [-2.19, 6.5, 43.4], [-7.4, 0.83, 43.47], [-1.29, 0.74, 43.16], [-6.47, 6.59, 43.18], [-3.72, 7.01, 42.43], [-8.89, 0.52, 42.39], [-0.0, 1.86, 41.99], [-5.21, 5.54, 41.99], [-6.42, 1.82, 42.04], [-1.21, 5.52, 41.93], [-8.92, 3.32, 41.55], [-3.68, 4.21, 41.6], [-6.49, 4.42, 40.83], [-1.26, 2.91, 40.8], [-7.4, 2.82, 40.58], [-2.19, 4.51, 40.51], [-4.18, 0.83, 40.43], [-9.38, 6.51, 40.51], [-5.09, 6.6, 40.2], [0.1, 0.74, 40.22], [-2.65, 0.33, 39.47], [-7.89, 6.82, 39.42], [-1.16, 1.79, 39.03], [-6.37, 5.48, 39.03], [-5.16, 1.83, 38.97], [0.05, 5.52, 39.07], [-7.86, 4.02, 38.59], [-2.69, 3.13, 38.64], [0.12, 2.92, 37.86], [-5.11, 4.43, 37.84], [-9.39, 4.52, 37.63], [-4.18, 2.83, 37.55], [-2.19, 6.5, 37.47], [-7.4, 0.83, 37.54], [-1.29, 0.74, 37.23], [-6.47, 6.59, 37.25], [-3.72, 7.01, 36.51], [-8.89, 0.52, 36.46], [-0.0, 1.86, 36.06], [-5.21, 5.54, 36.07], [-6.42, 1.82, 36.11], [-1.21, 5.52, 36.01], [-8.92, 3.32, 35.63], [-3.68, 4.21, 35.67], [-6.49, 4.42, 34.9], [-1.26, 2.91, 34.88], [-7.4, 2.82, 34.66], [-2.19, 4.51, 34.58], [-4.18, 0.83, 34.51], [-9.38, 6.51, 34.58], [-5.1, 6.6, 34.24], [0.12, 0.73, 34.24], [-2.66, 0.39, 33.56], [-7.9, 6.88, 33.56], [-1.23, 1.78, 33.09], [-6.44, 5.52, 33.09], [-5.19, 1.71, 32.93], [0.05, 5.54, 33.04], [-7.97, 4.07, 32.79], [-2.84, 3.17, 32.85], [0.01, 2.97, 31.8], [-5.18, 4.36, 31.79], [-9.42, 4.55, 31.7], [-4.24, 2.77, 31.64], [-2.11, 6.44, 31.3], [-7.32, 0.91, 31.33], [-1.52, 0.86, 31.11], [-6.72, 6.5, 31.12], [-3.6, 6.54, 30.1], [-8.8, 0.83, 30.12], [-0.18, 2.04, 30.01], [-5.39, 5.32, 30.0], [-5.95, 1.68, 30.26], [-0.74, 5.7, 30.23], [-9.5, 3.43, 28.84], [-4.3, 3.92, 28.83], [-6.96, 4.64, 28.88], [-1.74, 2.73, 28.87], [-7.72, 2.99, 28.21], [-2.52, 4.37, 28.19]], "largest_force_eV_per_A": 0.069}, "notes_on_the_results": {"warnings": ["Sr₃BiN's bare levels, and so the dipole, are those of its partly filled plane, and may be far from a real surface's. So may the line-up, where the crystals hardly bond.", "MgTe₂O₅'s bare levels, and so the dipole, are those of its partly filled plane, and may be far from a real surface's. So may the line-up, where the crystals hardly bond.", "The joined cell has rearranged, moving an atom of Sr in Sr₃BiN by 3.3 Å, and another search could end elsewhere.", "The crystals have begun to react or mix, and the values include that. These atoms have lost at least half of their shortest bonds to their own crystal, and are bonded to the other: 2 Sr of Sr₃BiN (from N to O).", "The comparison with measurements had no search of the whole zone, and took every spin–orbit shift from r²SCAN, so it doesn't test how the edges of Sr₃BiN are found here."]}, "run_times": ["structure search with the learned potential PET-MAD and D3 (172 atoms): 577 s on 16 vCPUs (AMD EPYC).", "r²SCAN+rVV10 potentials and edges of a bulk crystal in our DFT code, 2 runs (5 to 32 atoms): 5 to 8 s each on 16 vCPUs (AMD EPYC).", "HSE06 band edges of a bulk crystal in our DFT code (5 atoms): 6 s on 16 vCPUs (AMD EPYC).", "HSE06 band edges of a bulk crystal in our DFT code (32 atoms): 12 s on 60 vCPUs (AMD EPYC).", "r²SCAN+rVV10 relaxation of a slab in our DFT code, 3 runs (60 to 172 atoms): 49 to 1,022 s each on 16 vCPUs (Intel Xeon).", "r²SCAN+rVV10 single point of a slab in our DFT code, 3 runs (60 to 172 atoms): 78 to 227 s each on 16 vCPUs (Intel Xeon).", "HSE06 band edges of Sr₃BiN, at listed points and over the zone, in our DFT code (5 atoms): 8 s on 16 vCPUs (AMD EPYC).", "HSE06 band edges of Sr₃BiN over the zone, without and with spin–orbit coupling, each started from r²SCAN, in our DFT code (5 atoms): 65 s on 16 vCPUs (Intel Xeon).", "HSE06 band edges of MgTe₂O₅, at listed points and over the zone, in our DFT code (32 atoms): 25 s on 16 vCPUs (AMD EPYC)."]}